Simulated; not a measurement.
{"material": "amorphous Si₉₂La₈ oxide", "family": "silicate, aluminate and oxynitride glasses", "design": {"Al": 0, "Mg": 0, "Sr": 0, "La": 8, "Y": 0, "Sc": 0, "Ta": 0, "Ti": 0, "nitrogen": 0}, "nominal_atomic_percent": {"Si": 31.08, "La": 2.7, "O": 66.22}, "method": "One small cell of this glass, which a learned potential quenched from the melt. r²SCAN in the DFT code relaxed the atoms without spin, in a cell whose volume the potential had set, and HSE06 was run on the result. A gap lies between a cell's highest filled and lowest empty levels at Γ, so tail and defect states count. The formation energy is from the elements' crystals and O₂ and N₂ molecules, with no correction. The quench is many orders of magnitude faster than any real melt's, and the glass has no hydrogen or pores, so a deposited film may be denser or lighter. This composition may crystallise or unmix when it is really melted.", "check_against_measurements": "None of these values has been checked against measurements.", "atoms_in_the_cell": {"La": 2, "O": 53, "Si": 25}, "shows_crystalline_order": false, "formation_energy_ev_per_atom": -2.971, "r2scan_gap_ev": 4.962, "hse06_gap_ev": 6.267, "relaxation": {"converged": true, "steps": 8, "energy_change_ev": -0.097, "largest_force_left_ev_per_angstrom": 0.031}, "structure_from_the_learned_potential": {"cubic_cell_side_angstrom": 10.706, "positions_angstrom": {"La": [[3.238, 1.743, 3.237], [1.23, 5.728, 2.68]], "O": [[2.706, 10.039, 9.895], [0.358, 9.454, 10.421], [9.161, 0.36, 10.534], [9.982, 5.554, 3.709], [9.472, 5.043, 0.312], [8.467, 2.837, 9.97], [0.184, 8.628, 3.393], [7.34, 0.896, 8.701], [4.906, 2.813, 1.221], [6.292, 7.133, 2.322], [10.134, 7.962, 7.638], [9.156, 8.735, 1.309], [8.096, 8.708, 3.648], [3.937, 1.613, 5.308], [3.744, 0.424, 7.715], [1.697, 3.364, 2.156], [10.157, 2.205, 4.455], [8.321, 9.837, 7.046], [2.04, 9.377, 1.718], [6.034, 0.447, 6.491], [6.894, 1.174, 0.618], [9.536, 0.049, 2.862], [7.596, 6.422, 4.616], [4.641, 1.049, 10.075], [3.781, 6.859, 3.109], [8.576, 8.748, 9.498], [8.291, 4.068, 5.273], [4.534, 5.308, 1.296], [5.903, 5.224, 7.437], [4.652, 0.398, 2.004], [8.318, 1.677, 6.351], [5.029, 2.722, 7.411], [7.538, 7.369, 7.488], [4.309, 7.747, 0.526], [1.172, 5.973, 0.526], [0.106, 5.544, 8.761], [7.965, 5.216, 8.966], [6.87, 4.463, 0.545], [5.553, 8.255, 4.478], [3.377, 4.858, 7.476], [9.752, 5.843, 6.302], [3.529, 7.235, 8.59], [3.812, 6.966, 5.874], [4.794, 4.115, 9.614], [7.961, 2.028, 3.582], [2.751, 8.803, 4.274], [1.52, 0.338, 3.671], [10.031, 2.344, 1.711], [5.974, 6.833, 9.511], [1.455, 1.089, 0.711], [1.518, 6.629, 6.893], [5.054, 9.286, 9.175], [0.726, 3.479, 10.403]], "Si": [[9.405, 9.168, 2.851], [8.932, 5.523, 4.928], [0.007, 6.462, 7.42], [9.483, 1.629, 3.048], [4.671, 7.78, 9.631], [5.285, 4.184, 0.442], [3.994, 7.776, 4.494], [1.619, 9.506, 3.309], [1.636, 10.19, 0.36], [6.86, 6.177, 8.325], [4.659, 1.308, 6.686], [4.769, 4.185, 7.983], [8.617, 2.533, 5.034], [7.958, 1.326, 10.118], [7.497, 0.526, 7.139], [8.632, 8.498, 7.895], [3.074, 6.444, 7.233], [5.3, 1.248, 0.834], [8.183, 4.379, 10.323], [6.901, 7.614, 3.778], [9.468, 9.481, 10.613], [0.251, 5.06, 10.299], [4.042, 10.564, 9.19], [4.791, 6.829, 1.78], [0.806, 2.566, 1.042]]}}, "structure_relaxed_by_dft": {"cubic_cell_side_angstrom": 10.706, "positions_angstrom": {"La": [[3.248, 1.712, 3.241], [1.204, 5.727, 2.728]], "O": [[2.718, 10.079, 9.919], [0.368, 9.497, 10.419], [9.149, 0.369, 10.599], [9.95, 5.565, 3.726], [9.449, 5.049, 0.301], [8.492, 2.834, 9.931], [0.183, 8.621, 3.412], [7.362, 0.859, 8.718], [4.843, 2.805, 1.174], [6.293, 7.127, 2.318], [10.146, 7.946, 7.654], [9.18, 8.733, 1.314], [8.097, 8.699, 3.644], [4.002, 1.666, 5.302], [3.739, 0.441, 7.684], [1.691, 3.393, 2.198], [10.156, 2.244, 4.466], [8.341, 9.832, 7.035], [2.02, 9.401, 1.734], [6.051, 0.447, 6.505], [6.885, 1.235, 0.629], [9.568, 0.05, 2.877], [7.573, 6.423, 4.636], [4.705, 1.044, 10.015], [3.792, 6.856, 3.079], [8.598, 8.774, 9.499], [8.261, 4.06, 5.277], [4.547, 5.3, 1.287], [5.877, 5.271, 7.404], [4.626, 0.386, 1.953], [8.34, 1.68, 6.375], [5.079, 2.728, 7.427], [7.552, 7.384, 7.5], [4.313, 7.734, 0.502], [1.133, 5.973, 0.573], [0.126, 5.549, 8.783], [7.938, 5.197, 8.947], [6.862, 4.411, 0.536], [5.545, 8.245, 4.476], [3.368, 4.817, 7.416], [9.731, 5.821, 6.317], [3.532, 7.183, 8.555], [3.786, 6.925, 5.827], [4.793, 4.169, 9.581], [7.965, 1.992, 3.62], [2.746, 8.78, 4.265], [1.54, 0.326, 3.726], [10.037, 2.357, 1.748], [5.98, 6.846, 9.507], [1.476, 1.116, 0.773], [1.505, 6.587, 6.859], [5.002, 9.264, 9.127], [0.719, 3.48, 10.43]], "Si": [[9.42, 9.17, 2.853], [8.907, 5.51, 4.943], [0.0, 6.443, 7.431], [9.489, 1.63, 3.077], [4.653, 7.761, 9.603], [5.272, 4.166, 0.414], [3.989, 7.765, 4.467], [1.607, 9.516, 3.324], [1.641, 10.228, 0.383], [6.851, 6.184, 8.311], [4.682, 1.327, 6.68], [4.774, 4.196, 7.954], [8.628, 2.53, 5.047], [7.956, 1.333, 10.135], [7.521, 0.525, 7.149], [8.652, 8.508, 7.903], [3.066, 6.403, 7.198], [5.28, 1.249, 0.807], [8.174, 4.364, 10.308], [6.899, 7.614, 3.776], [9.484, 9.501, 10.629], [0.236, 5.054, 10.324], [4.038, 10.577, 9.158], [4.798, 6.816, 1.755], [0.811, 2.589, 1.084]]}}, "run_times": ["a learned potential's quench at 7 K/ps in LAMMPS, 4 melts to a run, 4 runs (400 to 402 atoms): 4,200 to 4,970 s each on 4 vCPUs (AMD EPYC, Intel Xeon).", "a learned potential's quench of 6 small cells in LAMMPS (80 atoms): 212 s on 4 vCPUs (AMD EPYC).", "r²SCAN relaxation, 6 runs (80 atoms): 31 to 112 s each on 16 vCPUs (AMD EPYC, Intel Xeon).", "r²SCAN single point, 6 runs (80 atoms): 5 to 7 s each on 16 vCPUs (AMD EPYC).", "HSE06 single point, 6 runs (80 atoms): 11 to 45 s each on 16 vCPUs (AMD EPYC, Intel Xeon)."]}